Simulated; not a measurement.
{"film": "amorphous In–Ga–Zn oxide (In:Ga:Zn = 3:1:2)", "defect": "one H in an oxygen vacancy", "series": "Single H atoms in oxygen vacancies in amorphous In–Ga–Zn oxide (In:Ga:Zn = 3:1:2), from site to site", "method": "Plane-wave PAW DFT in our DFT code, at the one k-point (¼, ¼, ¼) and at the film's own fixed lattice. r²SCAN found the structures, with the middle of a smooth cutoff at 330 eV in the searches and then at 540 eV. HSE06, DD-PBE0 and HISS are single points at those structures, at 510 eV. DD-PBE0 has 1/ε∞ = 0.26 of exact exchange, by the film's calculated ε∞, and HISS is a double range-separated hybrid. An even number of electrons was relaxed without spin, and then tested for a lower magnetic state in r²SCAN, but in the hybrids only at saddles with a narrow gap. \"HSE06, relaxed\" is no single point, but has each structure converged again in HSE06. At each charge DFT relaxed starting structures about the site, and for a full shell that stayed there a learned potential proposed more. The lowest form at the site was taken, which needn't be the lowest in the cell. Where hops were searched, it then settled, step by step, into any lower minimum that it reaches with its electrons kept, either over less than 0.2 eV or, if that minimum is no hop away, by a way no higher than its lowest hop. Values are for the settled form unless they say otherwise. Only forms with the H on metal were searched, and a hydroxyl beside trapped electrons may lie lower. Further electrons count as the defect's if a metal within 4.2 Å of the H has a good share of them, so their trap may be a new bond beside it. Some starts at −1 moved metals or an O by 1 to 3 Å to make room for one, and how fast such a form arises is unknown. The learned potential followed up only the first round of those starts, and only where that gave a new or lower form. A hop moves an O or H by over 1.5 Å to another site, or changes what an H is bonded to. It keeps any trapped electrons at every minimum and saddle on its way, and in r²SCAN has a barrier back of at least 0.15 eV. Its barrier is r²SCAN's highest saddle over the start, with no zero-point energy or correction for images. Where it has several, those within 0.1 eV of that one were tested too, and some lower ones, as where its prefactor is large. Its rate adds the waiting time over any of them that lengthens the wait by a quarter or more in some method. An untested one may still be the slowest. A rate is along that one way, and counts no time in any minimum but the start. A hop's end may fall further. A single hop may be undone, so these aren't the activation energies of diffusion. Climbing-image nudged elastic bands (NEBs) ran towards the likeliest neighbouring minima. A saddle was sought at each hump, and any that converged was relaxed down both sides, until saddles, or NEBs with no hump, joined the two ends, or a few rounds had run. The lowest hops found are given, with each sort of end in turn. Rates are from harmonic transition-state theory with quantum modes and no thermal expansion, times Skodje and Truhlar's tunnelling factor for a parabolic barrier. A prefactor is one saddle's rate divided by exp(−barrier/kT), so it includes the zero-point energy, which the barrier leaves out. Every method's rate has r²SCAN's prefactor, in which any other mode within 15 cm⁻¹ of zero counts as 15. The modes are the whole cell's, at the lower cutoff. Structures and charges are r²SCAN's. In, Ga and Zn count as bonded to O within 2.65, 2.35 and 2.5 Å, and to H within 2.45, 2.2 and 2.25. A bond to O is broken or made if it passes that by 0.15 Å on both sides. Coordinates are in Å from the O, the vacant site, the H or the middle of two H.", "film's_making": "The film is modelled by 7 cubic, periodic and stoichiometric cells of 168 atoms, with no surface and no hydrogen of their own. A learned potential cooled each from a melt, at 10 K/ps from 1,900 to 700 K, at no pressure. 1 more of this film's cells was dropped for beginning to crystallise. r²SCAN relaxed the cells to zero pressure, though a cube keeps a shear stress of about 1 GPa, and aged them: it put a vacancy (neutral, and +2) or a proton at each O, or a hydride beside each metal atom, relaxed, undid that and relaxed again, and kept any form that was over 0.04 eV lower with no O–O or metal–metal bond. A wider search can still find lower ones. A sputtered or ALD film isn't made so, and its structure may differ.", "known_errors": "At 34 sites r²SCAN's search was repeated with twice the effort and another seed. Of their 50 lowest barriers, 37 stayed within 0.05 eV. The rest moved by a median of 24%, and three several-fold, mostly as the defect began in another form. At the full cutoff and with opposite finite differences, 12 hops' r²SCAN prefactors moved by 0.08 of a decade (root mean square; 20%), but the harmonic approximation itself wasn't tested. Converged again in cells eight times as large, in r²SCAN at the lower cutoff, 61 barriers moved by 0.10 eV (root mean square; 12% of their mean), and most where the defect rearranges the film widely. Nine more had saddles whose filled level lay over r²SCAN's conduction edge or within 0.3 eV of it, and at least four of those ionised. Even with their electrons kept at the defect, the nine fell by 25% on average (17% in HSE06 at those structures), and two by over 75%. At the same structures, 31 r²SCAN barriers differed in VASP by 0.05 eV (root mean square; 6%). Against the RPA at the same structures, 36 barriers of defects with H were on average 12% lower in r²SCAN, and 7 to 8% in HSE06 and DD-PBE0, while HISS's scattered by 12%. For 24 of bare vacancies, the root mean square difference was 5% in HSE06 and DD-PBE0, 10% in r²SCAN and 14% in HISS.", "lab_check": "We found no measured barrier or rate that is known to be this defect's, so these values are unchecked. Models of films' anneals and transistors' drift that were built on like calculations have missed their tests against measurements.", "cell": {"atoms": "In36 Ga12 Zn24 O96", "side_Å": 13.04, "film's_density_g/cm³": 6.19}, "site": "cell 3, site 82 (In3), an O that was chosen at random, apart from its cell's others", "charges": [{"charge": "+1", "start": {"vacant_O_site_in_the_perfect_film": {"its_metals_(and_how_many_O_each_has)": "In at 2.03 Å (5 O), In at 2.05 Å (6 O), In at 2.08 Å (6 O)", "Bader_charge_e": -1.27, "electron's_potential_energy_over_the_mean_at_O_eV": 0.18}, "hydrogen_is": "H on metal", "hydrogen": [{"nearest_O_Å": 2.643, "its_metals": "In at 1.92 Å (5 O), In at 2.02 Å (5 O), In at 2.34 Å (5 O)", "Bader_charge_e": -0.48}]}, "search": "36 relaxations at neighbouring places, 21 NEBs and 27 saddles", "hops": [{"hop": "from H on metal to a hydroxyl", "saddles_on_the_way": 1, "H_moves_Å": [3.82], "film's_change": {"furthest_move": "O by 0.97 Å", "move_over_0.5_Å": "2 O and 1 In", "bonds_broken": "2 In–O", "bonds_made": "2 In–O and 1 Zn–O"}, "saddle": {"its_unstable_mode_moves_most": "H", "hydrogen": [{"nearest_O_Å": 1.472, "its_metals": "In at 1.88 Å (4 O), In at 2.18 Å (5 O)", "Bader_charge_e": -0.11}], "atoms_within_3.5_Å_of_the_moving_H_xyz": "H 0.00 0.00 0.00; O -0.05 -1.42 0.37; In -0.78 1.17 1.26; In 1.53 0.73 -1.37; Ga -0.75 -1.89 -1.28; O 0.22 -0.78 -2.38; Zn 1.65 -1.20 1.46; O 0.55 0.07 2.67; O 2.71 -0.04 0.28; O -2.23 -0.29 1.65; O -2.56 -1.49 -1.15; In -1.47 -2.39 1.67", "imaginary_wavenumber_cm⁻¹": 1241}, "end": {"hydrogen_is": "a hydroxyl", "hydrogen": [{"nearest_O_Å": 0.97, "next_O_Å": 2.01, "between_those_O_Å": 2.94, "nearest_O's_metals": "In at 2.11 Å (4 O), In at 2.11 Å (6 O)", "Bader_charge_e": 0.57}], "trapped_electrons": {"of_the_highest_filled_level": "In with 4 O has 21% (and gains 0.69 e), In with 5 O has 13% (and gains 0.40 e)", "closest_of_those_metals": "In–In at 2.99 Å, against 3.71 in the perfect film"}}, "end_over_the_start_eV": {"r²SCAN": -0.65, "HSE06": -0.74, "DD-PBE0": -0.73, "HISS": -0.58}, "barrier_eV": {"r²SCAN": 1.41, "HSE06": 1.44, "DD-PBE0": 1.46, "HISS": 1.63, "HSE06, relaxed": 1.44}, "barrier's_range_across_methods": {"eV": 0.22, "percent_of_their_mean": 15}, "zero-point_change_eV": -0.03, "rates": {"100 °C": {"prefactor_THz": 71.0, "log10_of_the_rate_per_second": {"r²SCAN": -5.2, "HSE06": -5.6, "DD-PBE0": -5.9, "HISS": -8.1, "HSE06, relaxed": -5.6}, "range_in_decades": 2.9, "H's_rate_over_D's": 2.9}, "250 °C": {"prefactor_THz": 33.0, "log10_of_the_rate_per_second": {"r²SCAN": -0.1, "HSE06": -0.4, "DD-PBE0": -0.6, "HISS": -2.1, "HSE06, relaxed": -0.4}, "range_in_decades": 2.1, "H's_rate_over_D's": 1.9}, "400 °C": {"prefactor_THz": 25.0, "log10_of_the_rate_per_second": {"r²SCAN": 2.9, "HSE06": 2.6, "DD-PBE0": 2.5, "HISS": 1.2, "HSE06, relaxed": 2.6}, "range_in_decades": 1.6, "H's_rate_over_D's": 1.6}}, "notes": ["At the end, relaxing in HSE06 led to another structure, with a move of 0.7 Å, so that has no value."]}, {"hop": "from H on metal to a hydroxyl", "saddles_on_the_way": 1, "H_moves_Å": [2.96], "film's_change": {"furthest_move": "In by 0.37 Å"}, "saddle": {"its_unstable_mode_moves_most": "H", "hydrogen": [{"nearest_O_Å": 1.407, "next_O_Å": 2.64, "between_those_O_Å": 2.87, "nearest_O's_metals": "In at 2.09 Å (6 O), In at 2.18 Å (5 O), In at 2.19 Å (5 O)", "its_metals": "In at 1.86 Å (4 O), In at 2.15 Å (5 O)", "Bader_charge_e": -0.07}], "atoms_within_3.5_Å_of_the_moving_H_xyz": "H 0.00 0.00 0.00; O -0.96 1.03 0.01; In 0.59 -1.13 1.35; In 0.09 0.97 -1.92; O 0.33 0.63 2.54; In -0.66 2.32 1.74; O -1.13 -0.51 -2.84; O -1.14 -2.25 1.86; In -2.93 1.20 -0.67; In 2.78 -1.16 -1.39; O 1.52 2.41 -1.85; O 1.76 -0.11 -3.02", "imaginary_wavenumber_cm⁻¹": 1284}, "end": {"hydrogen_is": "a hydroxyl", "hydrogen": [{"nearest_O_Å": 0.973, "next_O_Å": 2.32, "between_those_O_Å": 2.68, "nearest_O's_metals": "In at 2.10 Å (6 O), In at 2.26 Å (5 O), In at 2.37 Å (5 O)", "Bader_charge_e": 0.58}], "trapped_electrons": {"of_the_highest_filled_level": "In with 4 O has 17% (and gains 0.64 e), In with 5 O has 10% (and gains 0.30 e), In with 5 O has 9% (and gains 0.30 e)", "closest_of_those_metals": "In–In at 3.17 Å, against 3.71 in the perfect film"}}, "end_over_the_start_eV": {"r²SCAN": 0.24, "HSE06": 0.13, "DD-PBE0": 0.15, "HISS": 0.28}, "barrier_eV": {"r²SCAN": 1.55, "HSE06": 1.56, "DD-PBE0": 1.58, "HISS": 1.72, "HSE06, relaxed": 1.57}, "barrier's_range_across_methods": {"eV": 0.17, "percent_of_their_mean": 11}, "zero-point_change_eV": -0.04, "rates": {"100 °C": {"prefactor_THz": 190.0, "log10_of_the_rate_per_second": {"r²SCAN": -6.6, "HSE06": -6.8, "DD-PBE0": -7.1, "HISS": -9.0, "HSE06, relaxed": -7.0}, "range_in_decades": 2.3, "H's_rate_over_D's": 3.5}, "250 °C": {"prefactor_THz": 76.0, "log10_of_the_rate_per_second": {"r²SCAN": -1.0, "HSE06": -1.2, "DD-PBE0": -1.4, "HISS": -2.7, "HSE06, relaxed": -1.3}, "range_in_decades": 1.7, "H's_rate_over_D's": 2.0}, "400 °C": {"prefactor_THz": 57.0, "log10_of_the_rate_per_second": {"r²SCAN": 2.2, "HSE06": 2.1, "DD-PBE0": 1.9, "HISS": 0.9, "HSE06, relaxed": 2.0}, "range_in_decades": 1.3, "H's_rate_over_D's": 1.7}}, "notes": ["At the end, relaxing in HSE06 led to another structure, with a move of 0.7 Å, so that has no value."]}, {"hop": "from H on metal to a hydroxyl", "saddles_on_the_way": 1, "H_moves_Å": [2.57], "film's_change": {"furthest_move": "O by 1.38 Å", "move_over_0.5_Å": "3 O and 1 Zn", "bonds_broken": "2 In–O and 1 Zn–O", "bonds_made": "2 Zn–O"}, "saddle": {"its_unstable_mode_moves_most": "H", "hydrogen": [{"nearest_O_Å": 1.461, "its_metals": "In at 1.93 Å (5 O), In at 2.10 Å (5 O)", "Bader_charge_e": -0.08}], "atoms_within_3.5_Å_of_the_moving_H_xyz": "H 0.00 0.00 0.00; O 1.23 -0.78 -0.04; In -1.75 0.00 0.82; In 0.63 -0.22 -1.99; Zn 0.56 -2.31 1.04; O -0.45 -0.98 2.37; O -1.22 -2.45 0.16; In 2.88 0.52 0.17; O 2.09 1.27 -1.69; O 1.94 1.26 1.89; O -1.88 1.62 2.16; O -0.80 -1.75 -2.69", "imaginary_wavenumber_cm⁻¹": 1259}, "end": {"hydrogen_is": "a hydroxyl", "hydrogen": [{"nearest_O_Å": 0.975, "next_O_Å": 1.97, "between_those_O_Å": 2.74, "nearest_O's_metals": "Zn at 2.09 Å (5 O), In at 2.17 Å (5 O), In at 2.25 Å (5 O)", "Bader_charge_e": 0.58}], "trapped_electrons": {"of_the_highest_filled_level": "In with 5 O has 16% (and gains 0.50 e), In with 5 O has 15% (and gains 0.47 e), In with 5 O has 7% (and gains 0.22 e)", "closest_of_those_metals": "In–In at 3.12 Å, against 3.37 in the perfect film"}}, "end_over_the_start_eV": {"r²SCAN": 0.11, "HSE06": 0.03, "DD-PBE0": 0.05, "HISS": 0.24}, "barrier_eV": {"r²SCAN": 1.57, "HSE06": 1.59, "DD-PBE0": 1.62, "HISS": 1.78, "HSE06, relaxed": 1.59}, "barrier's_range_across_methods": {"eV": 0.2, "percent_of_their_mean": 12}, "zero-point_change_eV": -0.05, "rates": {"100 °C": {"prefactor_THz": 470.0, "log10_of_the_rate_per_second": {"r²SCAN": -6.6, "HSE06": -6.8, "DD-PBE0": -7.1, "HISS": -9.3, "HSE06, relaxed": -6.8}, "range_in_decades": 2.7, "H's_rate_over_D's": 3.2}, "250 °C": {"prefactor_THz": 190.0, "log10_of_the_rate_per_second": {"r²SCAN": -0.9, "HSE06": -1.0, "DD-PBE0": -1.3, "HISS": -2.8, "HSE06, relaxed": -1.0}, "range_in_decades": 2.0, "H's_rate_over_D's": 2.0}, "400 °C": {"prefactor_THz": 140.0, "log10_of_the_rate_per_second": {"r²SCAN": 2.4, "HSE06": 2.3, "DD-PBE0": 2.1, "HISS": 0.8, "HSE06, relaxed": 2.2}, "range_in_decades": 1.5, "H's_rate_over_D's": 1.7}}, "notes": ["At the end, relaxing in HSE06 led to another structure, with a move of 0.7 Å, so that has no value."]}]}], "note_on_the_runs": "A run of rough relaxations has up to four, with the time of all and the steps of the longest.", "run_times": ["rough r²SCAN relaxations of a search, in our DFT code, 9 runs (168 atoms): 337 to 482 s each on 8 vCPUs (AMD EPYC).", "rough r²SCAN bands, with their saddles and descents, in our DFT code, 21 runs (168 atoms): 200 to 2,211 s each on 8 vCPUs (AMD EPYC, Intel Xeon).", "r²SCAN saddle search and single point, in our DFT code, 3 runs (168 atoms): 307 to 341 s each on 8 vCPUs (AMD EPYC).", "single points in HSE06, DD-PBE0, HISS, with the search for lower states, in our DFT code, 6 runs (168 atoms): 40 to 53 s each on one H200.", "HSE06 saddle search and single point, in our DFT code, 3 runs (168 atoms): 34 to 38 s each on one H200.", "r²SCAN relaxation and single point, in our DFT code, 3 runs (168 atoms): 189 to 251 s each on 8 vCPUs (AMD EPYC).", "HSE06 relaxation and single point, in our DFT code, 3 runs (168 atoms): 22 to 32 s each on one H200.", "the whole cell's rough r²SCAN force constants, by finite differences, in our DFT code, 4 runs (168 atoms): 178 to 219 s each on one H200."]}